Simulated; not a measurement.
{"series": "Adsorption of compounds of Mo on fluorinated β-Ga₂O₃(010), with 2.9 terminal F and 8.7 bridging F per nm²", "what_changes": "the ligands", "about": "These values are gathered from the members' own records, and the series may have further members that aren't given here. A pair of members is compared in the methods that have both. The methods disagree on it if two put it in opposite orders, each by more than any stated margin, and it's otherwise too close to tell if one is within that margin. Signs are counted likewise. A percentage is null where the mean size is within the margin. Agreement between methods doesn't show that they're right.", "quantities": [{"quantity": "adsorption energy, in eV", "methods_and_checks": ["Plane-wave PAW DFT, with one adsorbate in a periodic slab's cell. A learned potential proposed the poses, r²SCAN+rVV10 relaxed the best, and the other functionals took its lowest structure, which they relaxed again on metals and left as it was elsewhere, so another form may be lower in them. Each value is for the lowest structure found in which the adsorbate stays whole, counted from the clean slab and the free adsorbate, and is negative for binding. A member that reacted in every start, or in effect in its lowest structure, is missing. Reactions weren't searched for and no barrier was calculated, so a member with no remark on a lower product may be only metastable too. Members can also differ in their cell, as each one's coverage shows, and unlike surfaces in their slab's thickness and in how fully they're ended."], "members": [{"member": "MoO2Cl2", "note": "0.7 per nm²; Mo bonded to the surface's F at 2.10 Å; counted from a metastable form of the clean slab; its class is unchecked against measurements", "r²SCAN+rVV10": -1.75, "rev-vdW-DF2": -1.29, "RPBE-D3": -0.97, "HSE06-D3": -1.61, "ωB97M-V": -1.62}, {"member": "MoCl5", "note": "0.7 per nm²; Mo bonded to the surface's O at 1.77 Å, with 1 Mo–Cl bond much stretched, with 2 Ga–O bonds of the slab opened; counted from a metastable form of the clean slab; its class is unchecked against measurements; its own record has a doubt", "r²SCAN+rVV10": -2.21, "rev-vdW-DF2": -1.72, "RPBE-D3": -1.55, "HSE06-D3": -2.18, "ωB97M-V": -2.31}, {"member": "MoF6", "note": "0.7 per nm²; Mo bonded to the surface's F at 2.02 Å; counted from a metastable form of the clean slab; its class is unchecked against measurements", "r²SCAN+rVV10": -1.12, "rev-vdW-DF2": -0.55, "RPBE-D3": -0.14, "HSE06-D3": -0.81, "ωB97M-V": -1.02}, {"member": "Mo(CO)6", "note": "0.7 per nm²; O partly bonded to the surface's Ga at 2.36 Å; counted from a metastable form of the clean slab; its class is unchecked against measurements", "r²SCAN+rVV10": -1.08, "rev-vdW-DF2": -0.72, "RPBE-D3": -0.51, "HSE06-D3": -0.92, "ωB97M-V": -1.07}], "agreement": {"margin": 0.05, "all methods": {"on_each_member's_sign": {"agree": 4, "disagree": 0}, "on_each_pair's_order": {"agree": 5, "disagree": 0, "too_close_to_tell": 1}}, "rev-vdW-DF2 against r²SCAN+rVV10": {"on_each_member's_sign": {"agree": 4, "disagree": 0}, "on_each_pair's_order": {"agree": 5, "disagree": 0, "too_close_to_tell": 1}, "mean_difference": 0.47, "mean_absolute_difference_as_percent_of_the_mean_size": 30.5, "mean_absolute_difference_in_changes_between_members_as_percent_of_their_mean_size": 16.4}, "RPBE-D3 against r²SCAN+rVV10": {"on_each_member's_sign": {"agree": 4, "disagree": 0}, "on_each_pair's_order": {"agree": 5, "disagree": 0, "too_close_to_tell": 1}, "mean_difference": 0.748, "mean_absolute_difference_as_percent_of_the_mean_size": 48.5, "mean_absolute_difference_in_changes_between_members_as_percent_of_their_mean_size": 33.6}, "HSE06-D3 against r²SCAN+rVV10": {"on_each_member's_sign": {"agree": 4, "disagree": 0}, "on_each_pair's_order": {"agree": 5, "disagree": 0, "too_close_to_tell": 1}, "mean_difference": 0.16, "mean_absolute_difference_as_percent_of_the_mean_size": 10.4, "mean_absolute_difference_in_changes_between_members_as_percent_of_their_mean_size": 21.4}, "ωB97M-V against r²SCAN+rVV10": {"on_each_member's_sign": {"agree": 4, "disagree": 0}, "on_each_pair's_order": {"agree": 5, "disagree": 0, "too_close_to_tell": 1}, "mean_difference": 0.035, "mean_absolute_difference_as_percent_of_the_mean_size": 5.5, "mean_absolute_difference_in_changes_between_members_as_percent_of_their_mean_size": 19.4}}}]}